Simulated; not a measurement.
{"formula": "RhSi2", "space_group": "Cmce", "property": "plasma frequency and Fermi velocity", "method": {"name": "r²SCAN", "program": "The DFT code and BoltzTraP2 26.3.1", "known_error": "In our tests on 28 metals, its plasma frequencies missed the measured ones by 13% in the median and were mostly too high, most of all in the magnets Fe and FeSn, at 1.7 and 2.6 times the measured."}, "caution": "Some of these results are doubtful; see the notes after them.", "structure": {"cell": {"a": 11.128, "b": 5.578, "c": 5.582}, "sites": [["Rh", "8d", 0.1207, 0, 0], ["Si", "8e", 0.25, 0.2466, 0.25], ["Si", "8f", 0, 0.1506, 0.3499]], "relaxed_in": "r²SCAN", "starting_structure": "a guess, made by putting other elements into another crystal's structure, and relaxing or resizing it with learned potentials"}, "values": {"plasma_frequency_eV": null, "rms_fermi_velocity_1e5_m_per_s": null, "resistivity_times_mean_free_path_1e-16_ohm_m2": null}, "ground_state": {"method": "r²SCAN", "program": "dft", "energy_above_hull_meV_per_atom": 80, "magnetic_order": "none"}, "notes_on_the_results": {"notes": ["The sums over the Fermi surface are at 300 K, without spin–orbit coupling. The plasma frequency is Drude's, unscreened. All electrons are taken to have one mean free path λ, which isn't calculated. Correlations that make electrons heavier are left out. The figures below failed a check, so they are only a guide, and aren't given as values.", "The plasma frequency is 4.88 eV along c, 4.70 along b and 2.04 along a, with a root mean square of 4.08. The root-mean-square velocity is 6.91 × 10⁵ m/s. On their own k-mesh, these sums have 0.19 states per eV and atom at the Fermi level.", "The resistivity times λ is 15.8 × 10⁻¹⁶ Ω m² along c, 17.0 along b and 68.7 along a, with a harmonic mean of 21.9.", "These figures aren't quite converged: between the two densest k-meshes that were used, the lowest, the middle and the highest plasma frequency differ by 0.01, 0.21 and 0.21 eV, and their root mean square by 4%.", "These figures fail our check of the slopes at some points, where the interpolated ones are about 7% too shallow."]}, "run_times": {"this_property": ["r²SCAN single point with band energies, 20 runs (12 atoms, 300 k-points): from 8 s (bands at 100 k-points) to 41 s (bands at 1,320 k-points) on 16 vCPUs, summing to 8.0 min.", "BoltzTraP2, band interpolation and Boltzmann transport, 4 runs (12 atoms, 6 bands): from 4 s (100 irreducible k-points) to 17 s (1,385 irreducible k-points) on 4 vCPUs (AMD EPYC), summing to 32 s.", "BoltzTraP2, band interpolation and Boltzmann transport, 2 runs (12 atoms, 6 bands): 48 s (3,960 irreducible k-points) and 6.5 min (10,517 irreducible k-points) on 32 vCPUs (AMD EPYC).", "Together these used 6.1 vCPU-hours."]}}